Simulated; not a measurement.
{"property": "how strain changes a point defect's energies", "host": "silicon", "formula": "Si", "defect": "a vacancy of Si paired with an interstitial O", "symbol": "v_Si–O_i", "method": "Plane-wave PAW DFT, in a supercell of 256 sites with one k-point away from Γ, Gaussian smearing of 0.01 eV and no symmetry, at 0 K and without vibrations, dispersion or spin–orbit coupling. Each charge starts from its own lowest site, structure and spin, which a search of many sites, rebonded shapes and random moves had found in r²SCAN and HSE06, without strain and with an older build. Other low shapes or spins were tried again here, and any that came lower was taken. HSE06 relaxed the atoms to 0.005 eV/Å without strain, and to 0.01 at each strain of the series. DD-r²SCAN and r²SCAN each moved the atoms again, without strain. Each method has its own lattice and elastic constants, and its cutoff's middle is 510 eV in HSE06, 570 eV in DD-r²SCAN and 570 eV in r²SCAN. DD-r²SCAN is a dielectric-dependent global hybrid on r²SCAN, whose 8.5% of exact exchange is the inverse of r²SCAN's optical permittivity. G₀W₀ gives only the slope of the host's gap, on r²SCAN's orbitals and lattice and among 6×6×6 k-points, and warned that its gap or screening isn't converged. Each relaxed cell was searched for lower electronic states, with an open shell's net spin held. A strained one starts from the unstrained structure and magnetic order, so another form may come lower under strain. Dipoles come from the stress less the perfect supercell's, averaged over the defect's own symmetry. Charged formation energies have Kumagai and Oba's correction, with r²SCAN's static permittivity and its slope in the strain. Their dipoles take the band edge's own slope, in place of the program's estimated offset.", "known_error": "Against measurements, and as a share of their mean size, HSE06 missed the volumes of 12 dopants in Si, Ge, GaAs and diamond by 20% on average, the pressure shifts of 16 levels in Si, Ge, GaAs and InP by 19%, and the traceless dipoles of 6 defects in Si and diamond by 26%, with every clear sign right. Most of those levels' shifts are largely the band's own. No other host was checked, and so no oxide or nitride.", "definitions": "Strain and stress are positive in tension. The conventional cell's a lies along x and its b in the plane of x and y, and tensors are listed as xx, yy, zz, yz, xz and xy. The elastic dipole is minus the formation energy's slope in the strain, with the atoms' chemical potentials fixed. The relaxation volume is that energy's slope in the pressure, where 1 Å³ is 6.24 meV/GPa. It's the crystal's change of volume at a fixed number of sites. An atom's listed neighbours are only its nearest, and may leave out bonds that are over about a tenth longer. So these volumes and the series leave out the new site that a vacancy's atom may take elsewhere, which its formation volume and enthalpy would include. A charged defect's values depend on where its electrons go, and have the Fermi level tied to the valence band's top unless they name the conduction band. Where a strain splits either edge, dipoles and slopes take its mean, while the series takes the highest valence state and the lowest conduction one. Under biaxial strain the crystal is a film on the named plane with a free face, and under uniaxial stress a bar along the named direction with free sides, both by linear elasticity. Slopes are for the printed orientation under each equivalent plane or direction. The series takes at each sign the one that lowers the energy most, as if the defect could turn. Each charge is oriented and turned by itself, so the difference of two charges' printed slopes needn't be a level's.", "notes": [], "host_crystal": {"space_group": "Fd-3m", "a_b_c_Å": {"HSE06": [5.439, 5.439, 5.439], "DD-r²SCAN": [5.438, 5.438, 5.438], "r²SCAN": [5.444, 5.444, 5.444]}, "volume_per_atom_Å3": {"HSE06": 20.11, "DD-r²SCAN": 20.1, "r²SCAN": 20.17}, "bulk_modulus_GPa": {"HSE06": 98, "DD-r²SCAN": 99, "r²SCAN": 97}, "elastic_constants_in_HSE06_GPa": {"C11": 169, "C12": 63, "C44": 81}, "band_gap_eV": {"HSE06": 1.14, "DD-r²SCAN": 1.13, "r²SCAN": 0.77}, "gap_under_pressure_meV_per_GPa": {"HSE06": -17.8, "DD-r²SCAN": -17.0, "r²SCAN": -17.7, "G₀W₀": -15.4}, "dipole_to_add_per_unit_charge_for_the_conduction_band_in_HSE06_eV": [-1.7, -1.7, -1.7, 0.0, 0.0, 0.0]}, "states": [{"charge": 1, "net_spin_μB": 1, "structure_in_HSE06": {"point_group_within_0.04_Å": "m", "in_words": "One O has 2 Si at 1.70 Å, and lies 0.84 Å from a site of Si, which in the perfect crystal has 4 neighbours at a mean 2.35 Å. The host's other largest moves are Si by 0.37 Å, Si by 0.33 Å and Si by 0.33 Å. The largest moments, in μB, are 0.38 on Si and 0.16 on Si.", "nearest_atoms_Å": ["O 0.00 0.00 0.00", "Si 1.10 1.16 0.59", "Si -1.16 -1.10 0.59", "Si -1.51 1.51 -2.36", "Si 1.53 -1.53 -2.43"]}, "Bader_charges_and_volumes_in_HSE06": "O -1.70 e and 17.4 Å³", "elastic_dipole_eV": {"HSE06": [-5.8, -5.8, 3.3, -0.6, 0.6, -5.7], "DD-r²SCAN": [-6.1, -6.1, 3.3, 0.0, 0.0, -5.4], "r²SCAN": [-6.0, -6.0, 3.2, 0.0, 0.0, -5.2]}, "relaxation_volume_Å3": {"HSE06": -4.6, "DD-r²SCAN": -4.8, "r²SCAN": -4.8}, "relaxation_volume_with_the_Fermi_level_at_the_conduction_band_Å3": {"HSE06": -7.4, "DD-r²SCAN": -7.5, "r²SCAN": -7.7}, "slopes_of_the_formation_energy": {"meV_per_%_of_biaxial_strain": {"(0 0 1)": {"HSE06": 140, "DD-r²SCAN": 147, "r²SCAN": 142}, "(0 1 0), (1 0 0)": {"HSE06": -18, "DD-r²SCAN": -17, "r²SCAN": -16}}, "meV_per_%_of_strain_under_uniaxial_stress": {"[1 1 0]": {"HSE06": 127, "DD-r²SCAN": 126, "r²SCAN": 122}, "[1 -1 0]": {"HSE06": 5, "DD-r²SCAN": 12, "r²SCAN": 11}, "[1 0 -1], [0 1 1]": {"HSE06": -2, "DD-r²SCAN": -8, "r²SCAN": -7}, "[1 0 1], [0 1 -1]": {"HSE06": -14, "DD-r²SCAN": -8, "r²SCAN": -7}}}}, {"charge": 0, "net_spin_μB": 0, "structure_in_HSE06": {"point_group_within_0.04_Å": "mm2", "in_words": "One O lies between the sites, with 2 Si at 1.69 Å. A site of Si, which in the perfect crystal has 4 neighbours at a mean 2.35 Å, is empty, with 4 Si at 2.12 to 2.23 Å from its middle. The host's other largest moves are Si by 0.41 Å, Si by 0.41 Å, Si by 0.34 Å and Si by 0.34 Å.", "nearest_atoms_Å": ["O 0.00 0.00 0.54", "Si 1.15 1.15 0.99", "Si -1.15 -1.15 0.99", "Si 1.08 -1.08 -2.01", "Si -1.08 1.08 -2.01"]}, "Bader_charges_and_volumes_in_HSE06": "O -1.72 e and 15.5 Å³", "elastic_dipole_eV": {"HSE06": [-16.1, -16.1, 3.3, 0.0, 0.0, 0.8], "DD-r²SCAN": [-15.0, -15.0, 3.7, 0.0, 0.0, 0.1], "r²SCAN": [-13.8, -13.8, 3.6, 0.0, 0.0, -0.4]}, "relaxation_volume_Å3": {"HSE06": -15.8, "DD-r²SCAN": -14.2, "r²SCAN": -13.3}, "slopes_of_the_formation_energy": {"meV_per_%_of_biaxial_strain": {"(0 0 1)": {"HSE06": 346, "DD-r²SCAN": 327, "r²SCAN": 302}, "(0 1 0), (1 0 0)": {"HSE06": 9, "DD-r²SCAN": 3, "r²SCAN": 1}}, "meV_per_%_of_strain_under_uniaxial_stress": {"[1 1 0]": {"HSE06": 153, "DD-r²SCAN": 151, "r²SCAN": 146}, "[1 -1 0]": {"HSE06": 171, "DD-r²SCAN": 155, "r²SCAN": 137}, "[1 0 -1], [0 1 1], [1 0 1], [0 1 -1]": {"HSE06": 4, "DD-r²SCAN": 2, "r²SCAN": 1}}}}, {"charge": -1, "net_spin_μB": 1, "structure_in_HSE06": {"point_group_within_0.04_Å": "mm2", "in_words": "One O lies between the sites, with 2 Si at 1.67 Å. A site of Si, which in the perfect crystal has 4 neighbours at a mean 2.35 Å, is empty, with 4 Si at 2.20 to 2.21 Å from its middle. The host's other largest moves are Si by 0.33 Å and Si by 0.33 Å. The largest moments, in μB, are 0.25 on Si and 0.24 on Si.", "nearest_atoms_Å": ["O 0.00 0.00 -0.56", "Si 1.15 -1.15 -0.94", "Si -1.15 1.15 -0.94", "Si 1.22 1.22 1.94", "Si -1.22 -1.22 1.94"]}, "Bader_charges_and_volumes_in_HSE06": "O -1.72 e and 15.4 Å³", "elastic_dipole_eV": {"HSE06": [-11.3, -11.3, 1.2, 0.0, 0.0, 5.5], "DD-r²SCAN": [-11.1, -11.1, 1.4, 0.0, 0.0, 5.6], "r²SCAN": [-10.8, -10.8, 1.3, 0.0, 0.0, 5.5]}, "relaxation_volume_Å3": {"HSE06": -11.7, "DD-r²SCAN": -11.3, "r²SCAN": -11.2}, "relaxation_volume_with_the_Fermi_level_at_the_conduction_band_Å3": {"HSE06": -8.8, "DD-r²SCAN": -8.5, "r²SCAN": -8.4}, "slopes_of_the_formation_energy": {"meV_per_%_of_biaxial_strain": {"(0 0 1)": {"HSE06": 235, "DD-r²SCAN": 232, "r²SCAN": 225}, "(0 1 0), (1 0 0)": {"HSE06": 17, "DD-r²SCAN": 16, "r²SCAN": 16}}, "meV_per_%_of_strain_under_uniaxial_stress": {"[1 1 0]": {"HSE06": 52, "DD-r²SCAN": 49, "r²SCAN": 47}, "[1 -1 0]": {"HSE06": 168, "DD-r²SCAN": 168, "r²SCAN": 164}, "[1 0 -1], [0 1 1], [1 0 1], [0 1 -1]": {"HSE06": 8, "DD-r²SCAN": 7, "r²SCAN": 8}}}}], "levels": [{"transition": "(+1/0)", "notes": ["In r²SCAN it lies outside the gap."], "above_the_valence_band_eV": {"HSE06": 0.03, "DD-r²SCAN": 0.03, "r²SCAN": -0.13}, "growth_of_its_distance_from_the_valence_band_meV_per_GPa": {"HSE06": -70, "DD-r²SCAN": -59, "r²SCAN": -53}, "growth_of_its_distance_from_the_conduction_band_meV_per_GPa": {"HSE06": 52, "DD-r²SCAN": 42, "r²SCAN": 35}}, {"transition": "(0/-1)", "above_the_valence_band_eV": {"HSE06": 0.9, "DD-r²SCAN": 0.82, "r²SCAN": 0.64}, "growth_of_its_distance_from_the_valence_band_meV_per_GPa": {"HSE06": 26, "DD-r²SCAN": 19, "r²SCAN": 13}, "growth_of_its_distance_from_the_conduction_band_meV_per_GPa": {"HSE06": -43, "DD-r²SCAN": -36, "r²SCAN": -31}}], "agreement_of_the_methods": "Each of the defect's volumes and slopes has 3 methods. Of the 23 that aren't close to zero, they agree on every sign, and their range is a median 9% of the largest size. They agree on the order of the charges' volumes.", "series_in_HSE06": {"hydrostatic_pressure": {"volume_change_%": [-1.5, 0.0, 1.5], "pressure_GPa": [1.52, 0.0, -1.42], "band_gap_eV": [1.109, 1.136, 1.162], "charge_+1": {"change_in_formation_energy_meV": [-48, 0, 36], "the_same_at_the_conduction_band_meV": [-75, 0, 61], "mean_distance_from_O_to_its_2_nearest_Si_Å": [1.703, 1.704, 1.704]}, "charge_0": {"change_in_formation_energy_meV": [-156, 0, 132], "mean_distance_from_O_to_its_2_nearest_Si_Å": [1.686, 1.687, 1.689], "mean_distance_from_an_empty_site_of_Si_to_its_neighbours_Å": [2.148, 2.179, 2.218]}, "charge_-1": {"change_in_formation_energy_meV": [-117, 0, 100], "mean_distance_from_O_to_its_2_nearest_Si_Å": [1.668, 1.671, 1.673], "mean_distance_from_an_empty_site_of_Si_to_its_neighbours_Å": [2.181, 2.21, 2.238]}, "(+1/0)_above_the_valence_band_eV": [-0.075, 0.034, 0.131], "notes": ["At -1.5%, (+1/0) lies in the valence band, so the charge +1 isn't stable in the gap there, though the supercell holds it."], "(0/-1)_above_the_valence_band_eV": [0.943, 0.904, 0.871]}, "biaxial_strain_on_(0 0 1)_unless_another_is_named": {"strain_%": [-2.0, -1.0, 0.0, 1.0, 2.0], "stress_GPa": [-3.92, -1.9, 0.0, 1.8, 3.49], "volume_change_per_unit_strain": 1.26, "band_gap_eV": [0.89, 1.015, 1.136, 0.965, 0.8], "rise_of_the_valence_top_beyond_its_mean_slope_meV": [97, 46, 0, 86, 169], "what_spin–orbit_coupling_would_add_to_that_rise_meV": [0, 0, 0, -14, -15], "charge_+1": {"plane": ["(0 0 1)", "(0 0 1)", null, "(0 1 0)", "(0 1 0)"], "change_in_formation_energy_meV": [-254, -111, 0, 55, 84], "the_same_at_the_conduction_band_meV": [-500, -232, 0, -116, -252], "mean_distance_from_O_to_its_2_nearest_Si_Å": [1.694, 1.699, 1.704, 1.702, 1.701]}, "charge_0": {"plane": ["(0 0 1)", "(0 0 1)", null, "(0 1 0)", "(0 1 0)"], "change_in_formation_energy_meV": [-787, -372, 0, 1, -11], "mean_distance_from_O_to_its_2_nearest_Si_Å": [1.68, 1.684, 1.687, 1.688, 1.689], "mean_distance_from_an_empty_site_of_Si_to_its_neighbours_Å": [2.139, 2.154, 2.179, 2.204, 2.23]}, "charge_-1": {"plane": ["(0 0 1)", "(0 0 1)", null, "(0 1 0)", "(0 1 0)"], "change_in_formation_energy_meV": [-659, -304, 0, -78, -174], "mean_distance_from_O_to_its_2_nearest_Si_Å": [1.665, 1.668, 1.671, 1.673, 1.675], "mean_distance_from_an_empty_site_of_Si_to_its_neighbours_Å": [2.156, 2.182, 2.21, 2.232, 2.255]}, "(+1/0)_above_the_valence_band_eV": [-0.499, -0.227, 0.034, -0.019, -0.062], "notes": ["At -2%, -1%, +1% and +2%, (+1/0) lies in the valence band, so the charge +1 isn't stable in the gap there, though the supercell holds it.", "At -2%, (0/-1) lies in the conduction band, so the charge -1 isn't stable in the gap there, though the supercell holds it."], "(0/-1)_above_the_valence_band_eV": [1.031, 0.972, 0.904, 0.824, 0.741]}, "uniaxial_stress_along_[1 1 0]_unless_another_is_named": {"strain_%": [-1.0, 0.0, 1.0], "stress_GPa": [-1.76, 0.0, 1.7], "volume_change_per_unit_strain": 0.59, "band_gap_eV": [1.027, 1.136, 1.048], "rise_of_the_valence_top_beyond_its_mean_slope_meV": [74, 0, 40], "what_spin–orbit_coupling_would_add_to_that_rise_meV": [-13, 0, -5], "charge_+1": {"direction": ["[1 1 0]", null, "[1 0 1]"], "change_in_formation_energy_meV": [-54, 0, 19], "the_same_at_the_conduction_band_meV": [-164, 0, -69], "mean_distance_from_O_to_its_2_nearest_Si_Å": [1.7, 1.704, 1.703]}, "charge_0": {"direction": ["[1 -1 0]", null, "[1 0 -1]"], "change_in_formation_energy_meV": [-186, 0, -1], "mean_distance_from_O_to_its_2_nearest_Si_Å": [1.688, 1.687, 1.688], "mean_distance_from_an_empty_site_of_Si_to_its_neighbours_Å": [2.158, 2.179, 2.191]}, "charge_-1": {"direction": ["[1 -1 0]", null, "[1 0 -1]"], "change_in_formation_energy_meV": [-246, 0, -38], "mean_distance_from_O_to_its_2_nearest_Si_Å": [1.667, 1.671, 1.672], "mean_distance_from_an_empty_site_of_Si_to_its_neighbours_Å": [2.207, 2.21, 2.221]}, "(+1/0)_above_the_valence_band_eV": [-0.098, 0.034, 0.015], "notes": ["At -1%, (+1/0) lies in the valence band, so the charge +1 isn't stable in the gap there, though the supercell holds it."], "(0/-1)_above_the_valence_band_eV": [0.844, 0.904, 0.866]}}, "run_times": ["r²SCAN relaxation and search for lower states of the perfect supercell, in the DFT code (256 atoms): 229 s on 16 vCPUs (AMD EPYC).", "r²SCAN relaxation, in the DFT code, 4 runs (256 atoms): 125 to 237 s each on 16 vCPUs (AMD EPYC).", "HSE06 relaxation and search for lower states of the perfect supercell, in the DFT code (256 atoms): 48 s on one H200.", "HSE06 relaxation and search for lower states, in the DFT code, 3 runs (256 atoms): 55 to 100 s each on one H200.", "HSE06 relaxations and searches for lower states under strain of the perfect supercell, in the DFT code, 7 runs (256 atoms): 78 to 147 s each on one H200.", "HSE06 relaxations and searches for lower states under strain, in the DFT code, 2 runs (256 atoms): 401 to 406 s each on one H200.", "r²SCAN relaxation, in the DFT code, 2 runs (256 atoms): 110 to 127 s each on 8 vCPUs (AMD EPYC).", "HSE06 relaxations and searches for lower states under strain, in the DFT code (256 atoms): 413 s on one H100.", "DD-r²SCAN relaxation and search for lower states of the perfect supercell, in the DFT code (256 atoms): 62 s on one H200.", "DD-r²SCAN relaxation and search for lower states, in the DFT code, 3 runs (256 atoms): 74 to 92 s each on one H200.", "r²SCAN relaxation and search for lower states, in the DFT code, 3 runs (256 atoms): 230 to 364 s each on 16 vCPUs (AMD EPYC)."]}